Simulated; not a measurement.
{"title": "B dissolved in WSi₂, between its sites and at its vacancies", "series": ["B in silicides, at vacancies", "B in silicides, between the sites", "Light impurities in WSi₂, at Si vacancies", "Light impurities in WSi₂, at W vacancies", "Light impurities in WSi₂, between the sites"], "method": "Plane-wave PAW DFT in VASP 6.6.1, in a neutral periodic cell of the ideal crystal, of fixed size, with no spin–orbit coupling. The supercells have no spin, though PBEsol tested the guest's main structures for a moment. The learned potentials PET-OMat-S 1.0 and PET-MAD-S 1.6 proposed structures and shaped the optimiser's steps, and give none of the values. r²SCAN relaxed them with quicker settings: a coarse 2×2×2 k-mesh, a smearing of 0.2 eV, a cutoff of 400 eV, and softer PAW datasets, some with fewer semicore shells. Those also gave the guest's force constants, by central differences with the host held still. Its final energies are single points at 500 eV, with the recommended or harder datasets, on a 4×4×4 mesh in the coarse mesh's density (Harris's energy), extrapolated from a smearing of 0.1 eV to none. For those each structure was given any symmetry that it had within 0.1 Å, and stretched to those datasets' lattice, which was relaxed at 800 eV. r²SCAN+rVV10, PBEsol and RPBE gave single points at those structures on the coarse mesh, stretched to each one's own lattice (for r²SCAN+rVV10 only to first order, by the pressure), and take r²SCAN's correction for the mesh and its force constants. Each relaxed its own gases and elements.", "search": "Each potential relaxed the guest from starts all over the crystal and within 2.8 Å of each vacancy, and shook the lowest forms. Forms with a neighbour of another element in the vacancy, and the guest at that neighbour's site, were also sought. r²SCAN screened the unlike low ones by single points, and relaxed the likeliest. A lower form can be missed, and the guest meets no other defect or guest. Twenty random cases were searched again, harder and from another seed but with the same potentials. They gave no lower interstitial, and one trap that was 0.04 eV lower. ", "definitions": "A solution energy is that of putting one guest atom in the crystal, in the lowest form found, and is positive where that costs energy. It's static unless it has the zero-point energies, of the guest and the gas alone. At a vacancy the guest may take the empty site or lie beside it, and the removed atom joins its own pure element (diamond-cubic Si; body-centred cubic W), so those energies are lower in a crystal that is poor in that element, and the sites are not for one equilibrium. A binding energy is that gained when an interstitial guest meets a vacancy that is already there. A solubility is the guests per host atom in equilibrium with 1 bar of each named gas, for an ideal gas and guests that don't meet. Above about −2 it only says how far the guest's activity must fall for the solution to be dilute, and any compound that the guest forms with the host would cap it. Values at a temperature count the guest's own harmonic vibrations and its equivalent places, but not the host's vibrations, expansion, melting or changes of phase, which can be worth a decade or two. A relaxation volume is the defect's swelling of the crystal at a fixed shape: the rise in the cell's pressure times its volume, over the bulk modulus for an even scaling of the perfect crystal. A free crystal's can differ much where the crystal is anisotropic or its atoms shift under pressure, and a small one even in sign. The strain energy is roughly what the even swelling would release, and hasn't been taken off.", "known_errors": "We found no sound measurement for this sort of guest and host, so these values are unchecked. In tests, a still finer mesh moved solution and binding energies by up to 0.07 eV (6%) in eight cases, harder datasets at 600 eV by up to 0.04 eV (1%) in six, and a self-consistent density moved five solution energies by up to 0.03 eV (1%). Seventeen metals' vacancies were within 3% of a second program's. The fine mesh's own correction can be 0.6 eV (20 to 60%), so the other methods, which borrow it, aren't wholly independent. The cell's size wasn't tested. Relaxation volumes come from the coarse mesh, and were up to 12% off for five interstitials, and probably about 20% for copper's vacancy, though one doubtful test gave 50%.", "doubts": ["Some of these results are doubtful; see the notes after them."], "host": {"name": "WSi₂", "structure": "tetragonal MoSi₂ type", "space_group": "I4/mmm (139)", "r²SCAN lattice constants, Å": [3.213, 3.213, 7.805], "r²SCAN bulk modulus, under a uniform stretch with no relaxation, GPa": 238, "supercell": "192 sites, about 15 Å or more from their images", "formation energy, eV per atom": {"r²SCAN": -0.3, "r²SCAN+rVV10": -0.33, "PBEsol": -0.45, "RPBE": -0.31}, "r²SCAN mean Bader charges, e": {"W": 0.08, "Si": -0.04}}, "forms": {"as an interstitial": {"solution energy, eV": {"from α-rhombohedral B": {"static": {"r²SCAN": 2.76, "r²SCAN+rVV10": 2.76, "PBEsol": 2.76, "RPBE": 2.72}}, "from B₂H₆, leaving H₂": {"static": {"r²SCAN": 2.88, "r²SCAN+rVV10": 2.8, "PBEsol": 2.82, "RPBE": 2.86}, "with zero-point energies": {"r²SCAN": 2.56, "r²SCAN+rVV10": 2.47, "PBEsol": 2.5, "RPBE": 2.54}}}, "agreement": "r²SCAN, r²SCAN+rVV10, PBEsol and RPBE put the static solution energy from α-rhombohedral B from 2.72 to 2.76 eV, a spread of 1% of r²SCAN's value.", "log₁₀ of the solubility in this form": {"under B₂H₆ and H₂": {"100 °C": {"r²SCAN": -31.4, "r²SCAN+rVV10": -30.2, "PBEsol": -30.6, "RPBE": -31.2}, "400 °C": {"r²SCAN": -15.2, "r²SCAN+rVV10": -14.6, "PBEsol": -14.8, "RPBE": -15.1}, "800 °C": {"r²SCAN": -7.6, "r²SCAN+rVV10": -7.2, "PBEsol": -7.4, "RPBE": -7.6}}}, "r²SCAN's lowest form": {"form": "The guest lies 1.74 Å from the nearest site, which is one of Si.", "guest's nearest atoms' distances, Å": {"Si": [1.99, 1.99, 1.99, 1.99], "W": [2.48, 2.48, 2.48, 2.48]}, "guest's Bader charge, e": -2.17, "guest's Bader volume, Å³": 11.7, "quanta of the guest's vibrations, meV": [60, 86, 86], "relaxation volume, Å³": 6.5, "strain energy of the fixed cell, eV": 0.01, "atoms around the guest (x y z from it, Å)": "Si 0.00 -1.87 -0.71; Si 0.00 1.87 -0.71; Si 1.87 0.00 0.71; Si -1.87 0.00 0.71; W 0.00 -1.58 1.91; W 0.00 1.58 1.91; W 1.58 0.00 -1.91; W -1.58 0.00 -1.91"}}, "at the Si vacancy": {"lone vacancy's formation energy, eV": {"r²SCAN": 1.92, "r²SCAN+rVV10": 2.06, "PBEsol": 2.23, "RPBE": 1.74}, "solution energy, with the making of the vacancy, eV": {"from α-rhombohedral B": {"static": {"r²SCAN": 1.45, "r²SCAN+rVV10": 1.48, "PBEsol": 1.54, "RPBE": 1.38}}, "from B₂H₆, leaving H₂": {"static": {"r²SCAN": 1.58, "r²SCAN+rVV10": 1.51, "PBEsol": 1.6, "RPBE": 1.52}, "with zero-point energies": {"r²SCAN": 1.19, "r²SCAN+rVV10": 1.13, "PBEsol": 1.22, "RPBE": 1.15}}}, "binding energy, eV": {"static": {"r²SCAN": 3.23, "r²SCAN+rVV10": 3.34, "PBEsol": 3.45, "RPBE": 3.08}, "with zero-point energies": {"r²SCAN": 3.29, "r²SCAN+rVV10": 3.4, "PBEsol": 3.51, "RPBE": 3.14}}, "agreement": "r²SCAN, r²SCAN+rVV10, PBEsol and RPBE put the static binding energy from 3.08 to 3.45 eV, a spread of 11% of r²SCAN's value.", "log₁₀ of the vacancies per host atom that would trap half of the guests": {"100 °C": {"r²SCAN": -44.9, "r²SCAN+rVV10": -46.4, "PBEsol": -47.9, "RPBE": -42.9}, "400 °C": {"r²SCAN": -25.3, "r²SCAN+rVV10": -26.1, "PBEsol": -27.0, "RPBE": -24.2}, "800 °C": {"r²SCAN": -16.3, "r²SCAN+rVV10": -16.8, "PBEsol": -17.3, "RPBE": -15.6}}, "in r²SCAN": {"form": "The guest is on a site of Si, 0.15 Å from its centre.", "guest's nearest atoms' distances, Å": {"Si": [2.38, 2.63, 2.63, 2.63, 2.63], "W": [2.51, 2.51, 2.51, 2.51, 2.77]}, "guest's Bader charge, e": -0.55, "guest's Bader volume, Å³": 10.4, "quanta of the guest's vibrations, meV": [37, 39, 39], "relaxation volume, Å³": -4.9, "strain energy of the fixed cell, eV": 0.01, "atoms around the guest (x y z from it, Å)": "Si 0.00 0.00 2.38; W 1.59 -1.59 1.12; W 1.59 1.59 1.12; W -1.59 -1.59 1.12; W -1.59 1.59 1.12; Si 1.55 -1.55 -1.45; Si 1.55 1.55 -1.45; Si -1.55 1.55 -1.45; Si -1.55 -1.55 -1.45; W 0.00 0.00 -2.77; Si 0.00 3.20 -0.16; Si 0.00 -3.20 -0.16; Si 3.20 0.00 -0.16; Si -3.20 0.00 -0.16"}}, "at the W vacancy": {"lone vacancy's formation energy, eV": {"r²SCAN": 3.23, "r²SCAN+rVV10": 3.31, "PBEsol": 3.13, "RPBE": 2.85}, "solution energy, with the making of the vacancy, eV": {"from α-rhombohedral B": {"static": {"r²SCAN": 5.17, "r²SCAN+rVV10": 5.27, "PBEsol": 5.1, "RPBE": 4.76}}, "from B₂H₆, leaving H₂": {"static": {"r²SCAN": 5.3, "r²SCAN+rVV10": 5.3, "PBEsol": 5.15, "RPBE": 4.89}, "with zero-point energies": {"r²SCAN": 4.97, "r²SCAN+rVV10": 4.98, "PBEsol": 4.84, "RPBE": 4.58}}}, "binding energy, eV": {"static": {"r²SCAN": 0.82, "r²SCAN+rVV10": 0.81, "PBEsol": 0.8, "RPBE": 0.81}, "with zero-point energies": {"r²SCAN": 0.81, "r²SCAN+rVV10": 0.8, "PBEsol": 0.79, "RPBE": 0.81}}, "agreement": "r²SCAN, r²SCAN+rVV10, PBEsol and RPBE put the static binding energy from 0.80 to 0.82 eV, a spread of 2% of r²SCAN's value.", "log₁₀ of the vacancies per host atom that would trap half of the guests": {"100 °C": {"r²SCAN": -12.0, "r²SCAN+rVV10": -11.9, "PBEsol": -11.8, "RPBE": -12.0}, "400 °C": {"r²SCAN": -7.1, "r²SCAN+rVV10": -7.1, "PBEsol": -7.0, "RPBE": -7.1}, "800 °C": {"r²SCAN": -4.9, "r²SCAN+rVV10": -4.8, "PBEsol": -4.8, "RPBE": -4.8}}, "in r²SCAN": {"form": "The guest lies 1.66 Å from the nearest site, which is one of Si. Site with no atom of its own within 0.7 Å: W (2.6 Å from the guest).", "guest's nearest atoms' distances, Å": {"Si": [1.96, 1.97, 1.99, 1.99], "W": [2.44, 2.44, 2.51]}, "guest's Bader charge, e": -2.25, "guest's Bader volume, Å³": 12.9, "quanta of the guest's vibrations, meV": [63, 85, 91], "relaxation volume, Å³": 4.4, "strain energy of the fixed cell, eV": 0.01, "atoms around the guest (x y z from it, Å)": "Si 0.00 -1.86 0.61; Si 0.00 1.89 0.54; Si 1.81 0.06 -0.83; Si -1.81 0.06 -0.83; W 1.60 0.03 1.84; W -1.60 0.03 1.84; W 0.00 -1.53 -2.00; Si 0.00 -1.58 3.17"}}}, "notes_on_the_results": {"doubts": ["Vacancies' energies converge slowly with the cell's size in MoSi₂ and WSi₂. "]}, "run_times": ["a perfect crystal, relaxed in r²SCAN in VASP, 5 runs (1 to 12 atoms): 74 to 657 s each on 32 vCPUs (AMD EPYC, Intel Xeon).", "a perfect crystal, relaxed in PBEsol in VASP, 4 runs (1 to 12 atoms): 35 to 256 s each on 32 vCPUs (AMD EPYC, Intel Xeon).", "a perfect crystal, relaxed in RPBE in VASP, 4 runs (1 to 12 atoms): 33 to 394 s each on 32 vCPUs (AMD EPYC, Intel Xeon).", "a perfect crystal, relaxed in r²SCAN+rVV10 in VASP, 4 runs (1 to 12 atoms): 73 to 430 s each on 32 vCPUs (AMD EPYC, Intel Xeon).", "a reference gas, relaxed in r²SCAN in VASP, with its vibrations, 2 runs (2 to 8 atoms): 197 to 926 s each on 16 vCPUs (AMD EPYC).", "a reference gas, relaxed in PBEsol in VASP, with its vibrations, 2 runs (2 to 8 atoms): 195 to 347 s each on 16 vCPUs (AMD EPYC).", "a reference gas, relaxed in RPBE in VASP, with its vibrations, 2 runs (2 to 8 atoms): 90 to 338 s each on 16 vCPUs (AMD EPYC).", "a reference gas, relaxed in r²SCAN+rVV10 in VASP, with its vibrations, 2 runs (2 to 8 atoms): 550 to 2,376 s each on 16 vCPUs (AMD EPYC).", "single points in r²SCAN and r²SCAN+rVV10 in VASP, with Bader charges by critic2, and r²SCAN's levels on the fine mesh, 8 runs (191 to 193 atoms): 5,115 to 11,620 s each on 32 vCPUs (AMD EPYC, Intel Xeon).", "a PBEsol single point in VASP, on the coarse mesh, 8 runs (191 to 193 atoms): 1,476 to 2,949 s each on 16 vCPUs (AMD EPYC, Intel Xeon).", "a RPBE single point in VASP, on the coarse mesh, 8 runs (191 to 193 atoms): 1,677 to 3,110 s each on 16 vCPUs (AMD EPYC, Intel Xeon).", "a search for forms and paths with the learned potential PET-OMat-S 1.0, which only proposes structures (193 atoms): 730 s on 8 vCPUs (AMD EPYC).", "a search for forms and paths with the learned potential PET-MAD-S 1.6, which only proposes structures (193 atoms): 2,230 s on 8 vCPUs (AMD EPYC).", "the choice of the next runs, with any further paths from the learned potential PET-OMat-S 1.0, 4 runs: 1 to 3 s each on 4 vCPUs (AMD EPYC).", "a r²SCAN single point in VASP, to screen a proposed structure, 19 runs (191 to 193 atoms): 1,443 to 2,688 s each on 16 vCPUs (AMD EPYC, Intel Xeon).", "a r²SCAN relaxation in VASP, with the guest's force constants, 3 runs (192 to 193 atoms): 4,552 to 6,175 s each on 32 vCPUs (AMD EPYC).", "a r²SCAN search for a saddle in VASP, with the guest's force constants and a descent to its ends, 2 runs (193 atoms): 9,239 to 21,668 s each on 32 vCPUs (AMD EPYC).", "PBEsol single points in VASP, with and without spin, 4 runs (192 to 193 atoms): 3,675 to 5,608 s each on 16 vCPUs (AMD EPYC, Intel Xeon).", "a search for single sites' forms with the learned potential PET-MAD-S 1.6, which only proposes structures, 2 runs (191 atoms): 681 to 781 s each on 4 vCPUs (AMD EPYC).", "a search for single sites' forms with the learned potential PET-OMat-S 1.0, which only proposes structures, 2 runs (191 atoms): 426 to 678 s each on 4 vCPUs (AMD EPYC).", "a r²SCAN relaxation in VASP, 2 runs (191 atoms): 2,045 to 2,592 s each on 32 vCPUs (AMD EPYC).", "a search for the guest's forms at a vacancy with the learned potential PET-OMat-S 1.0, which only proposes structures, 4 runs (192 atoms): 185 to 246 s each on 8 vCPUs (AMD EPYC, Intel Xeon).", "a search for the guest's forms at a vacancy with the learned potential PET-MAD-S 1.6, which only proposes structures, 2 runs (192 atoms): 384 to 505 s each on 8 vCPUs (AMD EPYC)."]}